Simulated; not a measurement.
{"series": "The ideal strength of WC-type crystals in biaxial tension in (1 0 -1 0)", "what_changes": "the crystal", "about": "These values are gathered from the members' own records, and the series may have further members that aren't given here. A pair of members is compared in the methods that have both. The methods disagree on it if two put it in opposite orders, each by more than any stated margin, and it's otherwise too close to tell if one is within that margin. Signs are counted likewise. A percentage is null where the mean size is within the margin. Agreement between methods doesn't show that they're right.", "quantities": [{"quantity": "the peak stress, in GPa", "methods_and_checks": ["The ideal strength is the first peak of the true stress against the engineering strain, along a path that keeps the cell's periodicity and the symmetry that the load leaves. It is an upper bound for a crystal with no defects, and real ones usually fail far below it. Each functional followed its own path in VASP 6.6.1 (a patched build). Values of this sort haven't been checked against measurements."], "members": [{"member": "WC-type TaN", "r2SCAN": 58.2, "PBEsol": 59.1, "RPBE": 51.0}, {"member": "WC-type WC", "note": "In r²SCAN the path becomes unstable at very roughly 10.4% strain and 61.7 GPa, which is 89% of its highest stress, by a long elastic wave that runs along about (0, 0, 1) in x, y and z and moves the atoms along (0, 1, 0). The tests place it only between 60.8 and 65.9 GPa. Beyond that the crystal would leave this path. It may fail there, or turn into a less symmetric form that carries more, which wasn't followed.", "r2SCAN": 69.5, "PBEsol": 70.6, "RPBE": 63.2}], "agreement": {"margin": 0.2, "all methods": {"on_each_member's_sign": {"agree": 2, "disagree": 0}, "on_each_pair's_order": {"agree": 1, "disagree": 0}}, "PBEsol against r2SCAN": {"on_each_member's_sign": {"agree": 2, "disagree": 0}, "on_each_pair's_order": {"agree": 1, "disagree": 0}, "mean_difference": 1.0, "mean_absolute_difference_as_percent_of_the_mean_size": 1.6, "mean_absolute_difference_in_changes_between_members_as_percent_of_their_mean_size": 1.8}, "RPBE against r2SCAN": {"on_each_member's_sign": {"agree": 2, "disagree": 0}, "on_each_pair's_order": {"agree": 1, "disagree": 0}, "mean_difference": -6.75, "mean_absolute_difference_as_percent_of_the_mean_size": 10.6, "mean_absolute_difference_in_changes_between_members_as_percent_of_their_mean_size": 8.0}}}, {"quantity": "the strain at the peak, in per cent", "methods_and_checks": ["The ideal strength is the first peak of the true stress against the engineering strain, along a path that keeps the cell's periodicity and the symmetry that the load leaves. It is an upper bound for a crystal with no defects, and real ones usually fail far below it. Each functional followed its own path in VASP 6.6.1 (a patched build). Values of this sort haven't been checked against measurements."], "members": [{"member": "WC-type TaN", "r2SCAN": 16.0, "PBEsol": 16.0, "RPBE": 15.0}, {"member": "WC-type WC", "note": "In r²SCAN the path becomes unstable at very roughly 10.4% strain and 61.7 GPa, which is 89% of its highest stress, by a long elastic wave that runs along about (0, 0, 1) in x, y and z and moves the atoms along (0, 1, 0). The tests place it only between 60.8 and 65.9 GPa. Beyond that the crystal would leave this path. It may fail there, or turn into a less symmetric form that carries more, which wasn't followed.", "r2SCAN": 16.0, "PBEsol": 16.0, "RPBE": 16.0}], "agreement": {"margin": 2.0, "all methods": {"on_each_member's_sign": {"agree": 2, "disagree": 0}, "on_each_pair's_order": {"agree": 0, "disagree": 0, "too_close_to_tell": 1}}, "PBEsol against r2SCAN": {"on_each_member's_sign": {"agree": 2, "disagree": 0}, "on_each_pair's_order": {"agree": 0, "disagree": 0, "too_close_to_tell": 1}, "mean_difference": 0.0, "mean_absolute_difference_as_percent_of_the_mean_size": 0.0, "mean_absolute_difference_in_changes_between_members_as_percent_of_their_mean_size": null}, "RPBE against r2SCAN": {"on_each_member's_sign": {"agree": 2, "disagree": 0}, "on_each_pair's_order": {"agree": 0, "disagree": 0, "too_close_to_tell": 1}, "mean_difference": -0.5, "mean_absolute_difference_as_percent_of_the_mean_size": 3.1, "mean_absolute_difference_in_changes_between_members_as_percent_of_their_mean_size": null}}}]}